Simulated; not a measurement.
{"property": "cleavage", "host": "HfO2", "host_structure": "baddeleyite", "plane": "(0 0 1)", "series": ["The cleavage of baddeleyite HfO2", "The cleavage of baddeleyite crystals on (0 0 1)"], "definition": "The work of separation is the energy to part the crystal at a cut, per unit area, and so is the sum of the two new faces' energies. The rigid one moves the two sides apart with no atom relaxed, and the traction is its slope with the opening. The cut is the one with the lowest relaxed work that was found in the plane's own cell, and the lowest work also counts any wider cell that was searched. Griffith's toughness is the stress intensity at which a sharp mode-I crack on this plane releases the lowest work, by anisotropic elasticity in plane strain. It is given as a range over the directions of the crack's front. It leaves out lattice trapping and plastic flow, so a ductile metal's real toughness is far higher. The z axis is the plane's normal, so a slab's upper face is (0 0 1).", "method": "r²SCAN in VASP 6.6.1 (a patched build), on 36 atoms that are 15.6 Å thick, in a cell of 5.11 × 5.18 Å, with about 12.5 Å of vacuum once they're apart. The learned potential PET-MAD ranked 21 cuts of the plane's own cell, and searched the lowest for other forms, in 160 relaxations from shakes and bursts of heat. It searched 3 doubled cells likewise, for reconstructions and stepped cuts, in 3372 more. r²SCAN then relaxed the starts that are listed, and every value and structure here is DFT's. No atom was added or removed, and a reconstruction of a longer period would be missed. Forms in which N or O pairs as in a molecule were left out, where there was any other. Proposed forms in which a layer peels off were left out, since in a metastable crystal they begin another phase. So were clean faces on which the search's heat or hard shakes had put an atom on another element's site, or sunk one metal below another, which takes diffusion. The slab's middle, with 10 of its atoms, was held as in the crystal. The rest was relaxed on 8 k-points, and the energy is on 25 k-points, with Gaussian smearing of 0.07 eV and, where its faces differ, a dipole correction. A relaxation had that only if the slab has a gap and its two vacuum levels differ by over 1 eV. The closed cell has the same points in the plane, and its cut was opened by lengthening its third vector. All values are from plane waves to 600 eV and the PAW datasets Hf_sv_GW and O_GW_new. Stresses were corrected for the basis's Pulay stress. Moments, parallel on each face, were tried on the atoms that lose bonds, in the rigid cut and in any low slab with a gap under 0.6 eV. A magnetic state is given if it's over 4 meV lower, so where moments are just setting in, a traction can be too high by a few per cent of the peak. PBEsol and r²SCAN+rVV10 repeated the key energies, and the traction at r²SCAN's peak, as single points on its structures, strained to their own lattices, but for r²SCAN+rVV10, which is on r²SCAN's. HSE06 repeated the relaxed work on the unstrained structures and 8 k-points, with r²SCAN's change to the finer mesh added. The other functionals had the starting moments of r²SCAN's magnetic states, and tried no others. Bader's charges are from critic2. Neighbours are listed out to 2.49 Å, or to 1.22 times the nearest one's distance if that is more, and gaps are those on the k-mesh. There is no spin–orbit coupling, zero-point motion or temperature.", "known_errors": "On the cases calculated so far, the main method missed its check against published measurements, most of them taken from abstracts or at second hand: Griffith's toughness was off by 31% (0.18 MPa√m) at the median of 37 measured planes of brittle crystals, and too low in 25, and the order was right in 92% of the pairs whose measurements differ by over 30%. The plane of lowest toughness was one that is seen to cleave most readily in 36 of 47 crystals. In a sample of planes, a finer k-mesh or a thicker slab moved the work by under 1%, but by 3% where a face reconstructs deeply. Single points in a second code, our DFT code, on the same structures gave most works within 2%, and all within about 4%. With dispersion a slab still attracts its images: twice the vacuum raised such functionals' works by up to 0.013 J/m², which is 3% of a layered crystal's. A harder search of the wider cells was then added wherever a wider form competes, except in metallic elements, but such a plane may have a still lower one. The traction is that of the cut of the lowest rigid work, and on the learned potential another cut's peak is over 10% lower in 4% of planes.", "rigid_work_of_separation_J_per_m2": {"r2SCAN": 4.97, "PBEsol": 4.7, "r2SCAN+rVV10": 5.45}, "relaxed_work_of_separation_J_per_m2": {"r2SCAN": 3.59, "PBEsol": 3.43, "r2SCAN+rVV10": 4.09, "HSE06": 3.29}, "relaxed_work_of_separation_in_a_wider_cell_J_per_m2": {"r2SCAN": 3.38, "PBEsol": 3.2, "r2SCAN+rVV10": 3.9, "HSE06": 3.03}, "agreement_on_the_lowest_work": "The methods span 0.87 J/m², or 26% of their mean size.", "peak_traction_GPa": {"r2SCAN": 38.2, "PBEsol": 36.9, "r2SCAN+rVV10": 39.8}, "agreement_on_the_traction": "The methods span 2.9 GPa, or 8% of their mean size.", "opening_at_the_peak_r2SCAN_ang": 0.49, "Griffith_toughness_r2SCAN_MPa_sqrt_m": [0.92, 0.93], "stiffness_along_the_normal_r2SCAN_GPa": 283, "cut": {"bonds_broken_in_the_cell": "2 Hf–O of 2.14 Å, 2 Hf–O of 2.23 Å, 2 Hf–O of 2.24 Å, 2 O–O of 2.53 Å, 1 O–O of 2.57 Å", "outermost_atoms": "1 O on both faces", "gap_between_its_atomic_planes_ang": 0.21, "bonds_broken_per_nm2": 34.0, "rigid_work_per_broken_bond_r2SCAN_eV": 0.91}, "perfect_crystal_r2SCAN": {"space_group": "P2_1/c (14)", "conventional_cell_to_which_the_indices_refer": {"a_ang": 5.109, "b_ang": 5.18, "c_ang": 5.281, "beta": 99.51}, "gap_eV": 4.55, "atoms": [{"element": "O", "neighbours_ang": "1 Hf at 2.139, 1 Hf at 2.163, 2 Hf at 2.235, 1 O at 2.530, 1 O at 2.565", "bader_charge_e": -1.36}, {"element": "O", "neighbours_ang": "2 Hf at 2.047, 1 Hf at 2.136", "bader_charge_e": -1.3}, {"element": "Hf", "neighbours_ang": "2 O at 2.047, 2 O at 2.137, 1 O at 2.163, 2 O at 2.235", "bader_charge_e": 2.66}]}, "rigid_opening_r2SCAN": {"columns": ["opening_ang", "energy_J_per_m2", "traction_GPa", "gap_eV"], "rows": ["0 | 0.0 | 0.03 | 4.6", "0.15 | 0.189 | 23.0 | 4.56", "0.3 | 0.63 | 34.3 | 4.37", "0.45 | 1.179 | 38.1 | 4.1", "0.49 | 1.332 | 38.2 | 4.04", "0.6 | 1.748 | 37.3 | 3.9", "0.8 | 2.452 | 32.7 | 3.74", "1.05 | 3.176 | 25.3 | 3.61", "1.4 | 3.891 | 16.1 | 3.37", "1.9 | 4.462 | 7.78 | 3.19", "2.6 | 4.798 | 2.75 | 3.09", "3.6 | 4.939 | 0.63 | 3.08", "apart | 4.975 | – | 3.1"]}, "starts_on_the_coarser_mesh_r2SCAN": [{"start": "the rigid cut", "cut": {"bonds_broken_in_the_cell": "1 Hf–O of 2.04 Å, 1 Hf–O of 2.05 Å, 2 Hf–O of 2.14 Å, 1 Hf–O of 2.16 Å, 1 Hf–O of 2.23 Å, 1 Hf–O of 2.24 Å, 2 O–O of 2.53 Å", "outermost_atoms": "1 O on both faces", "shape": "the sides interlock by 0.93 Å"}, "work_J_per_m2": 3.98, "ended": "with atoms on other sites"}, {"start": "the rigid cut", "cut": {"bonds_broken_in_the_cell": "2 Hf–O of 2.04 Å, 2 Hf–O of 2.05 Å, 2 Hf–O of 2.14 Å, 2 Hf–O of 2.16 Å, 2 O–O of 2.53 Å, 1 O–O of 2.57 Å", "outermost_atoms": "1 O on both faces", "shape": "the sides interlock by 1.64 Å"}, "work_J_per_m2": 4.37, "ended": "with atoms on other sites"}, {"start": "the rigid cut", "work_J_per_m2": 3.59, "ended": "as the one given"}, {"start": "another start's end, with its atoms renumbered", "work_J_per_m2": 3.98}, {"start": "another start's end, with its atoms renumbered", "work_J_per_m2": 4.37}, {"start": "the potential's lowest", "work_J_per_m2": 3.59}, {"start": "the potential's lowest", "work_J_per_m2": 3.59}, {"start": "a shake of the best", "work_J_per_m2": 3.59}, {"start": "the potential's lowest", "cells": 2, "cut": "another, which is stepped", "work_J_per_m2": 3.38, "ended": "as the one given"}, {"start": "the potential's lowest", "cells": 2, "work_J_per_m2": 3.39}, {"start": "a shake of the best", "cells": 2, "cut": "another, which is stepped", "work_J_per_m2": 3.38}], "relaxed_slab_r2SCAN": {"slab_gap_eV": 4.22, "ionisation_energy_of_the_highest_filled_level_which_may_be_a_surface_state_eV": 7.35, "outermost_atoms_of_either_face": [{"element": "O", "depth_ang": 0.0, "moved_outwards_ang": -0.13, "moved_sideways_ang": 0.49, "neighbours_ang": "1 Hf at 1.988, 1 Hf at 2.045", "bader_charge_e": -1.26}, {"element": "O", "depth_ang": 0.37, "moved_outwards_ang": 0.22, "moved_sideways_ang": 0.16, "neighbours_ang": "1 Hf at 1.999, 1 Hf at 2.085", "bader_charge_e": -1.3}, {"element": "Hf", "depth_ang": 0.91, "moved_outwards_ang": -0.06, "moved_sideways_ang": 0.11, "neighbours_ang": "1 O at 1.946, 1 O at 1.988, 2 O at 2.085, 1 O at 2.220", "bader_charge_e": 2.58}, {"element": "Hf", "depth_ang": 1.16, "moved_outwards_ang": 0.12, "moved_sideways_ang": 0.06, "neighbours_ang": "2 O at 1.999, 1 O at 2.045, 1 O at 2.134, 1 O at 2.198, 1 O at 2.425", "bader_charge_e": 2.6}, {"element": "O", "depth_ang": 1.64, "moved_outwards_ang": -0.09, "moved_sideways_ang": 0.24, "neighbours_ang": "1 Hf at 1.946, 1 Hf at 2.000, 1 Hf at 2.176", "bader_charge_e": -1.27}], "structure": {"cell_ang": [[5.109, 0.0, 0.0], [0.0, 5.18, 0.0], [0.0, 0.0, 27.9]], "atoms_ang": ["O -1.479 -1.513 6.377", "O -3.774 -4.177 6.748", "Hf -0.248 -0.243 7.286", "Hf -2.603 -2.764 7.541", "O 0.977 -1.565 8.019", "O -1.015 -3.868 8.443", "O -1.386 -1.198 8.936", "O -3.312 -3.476 9.496", "Hf 0.093 -2.362 9.841", "Hf -2.152 -4.953 10.243", "O 1.282 -0.891 10.574", "O -0.564 -3.864 11.186", "O -1.036 -1.351 11.486", "O -2.862 -4.331 12.174", "Hf 0.514 -0.217 12.435", "Hf -1.696 -2.807 12.874", "O 1.680 -1.741 13.134", "O -0.124 -3.926 13.850", "O -0.622 -1.254 14.062", "O -2.426 -3.439 14.778", "Hf 0.950 -2.373 15.039", "Hf -1.259 -4.963 15.478", "O 2.117 -0.849 15.739", "O 0.290 -3.829 16.427", "O -0.182 -1.316 16.727", "O -2.027 -4.289 17.339", "Hf 1.407 -0.227 17.670", "Hf -0.839 -2.818 18.072", "O 2.567 -1.705 18.417", "O 0.640 -3.982 18.977", "O 0.270 -1.313 19.470", "O -1.723 -3.615 19.894", "Hf 1.858 -2.416 20.372", "Hf -0.497 -4.937 20.627", "O 3.029 -1.003 21.165", "O 0.733 -3.667 21.536"]}}, "slab_in_the_wider_cell_r2SCAN": {"cell": "5.11 × 10.36 Å", "sort": "a reconstruction of the same cut, though it was reached from a stepped one", "slab_gap_eV": 4.68, "ionisation_energy_of_the_highest_filled_level_which_may_be_a_surface_state_eV": {"upper_face": 7.99, "lower_face": 7.92}, "outermost_atoms_of_the_upper_face": [{"element": "O", "depth_ang": 0.0, "neighbours_ang": "1 Hf at 1.930, 1 Hf at 1.970", "bader_charge_e": -1.21}, {"element": "O", "depth_ang": 0.08, "neighbours_ang": "1 Hf at 1.927, 1 Hf at 2.014", "bader_charge_e": -1.22}, {"element": "O", "depth_ang": 0.21, "neighbours_ang": "1 Hf at 1.959, 1 Hf at 2.003", "bader_charge_e": -1.26}, {"element": "O", "depth_ang": 0.34, "neighbours_ang": "1 Hf at 1.942, 1 Hf at 1.983", "bader_charge_e": -1.26}, {"element": "Hf", "depth_ang": 0.91, "neighbours_ang": "1 O at 1.930, 1 O at 2.003, 1 O at 2.031, 1 O at 2.106, 1 O at 2.216", "bader_charge_e": 2.58}], "outermost_atoms_of_the_lower_face": [{"element": "O", "depth_ang": 0.0, "neighbours_ang": "1 Hf at 1.930, 1 Hf at 1.970", "bader_charge_e": -1.21}, {"element": "O", "depth_ang": 0.08, "neighbours_ang": "1 Hf at 1.928, 1 Hf at 2.013", "bader_charge_e": -1.22}, {"element": "O", "depth_ang": 0.21, "neighbours_ang": "1 Hf at 1.959, 1 Hf at 2.003", "bader_charge_e": -1.26}, {"element": "O", "depth_ang": 0.35, "neighbours_ang": "1 Hf at 1.943, 1 Hf at 1.984", "bader_charge_e": -1.26}, {"element": "Hf", "depth_ang": 0.91, "neighbours_ang": "1 O at 1.930, 1 O at 2.003, 1 O at 2.029, 1 O at 2.108, 1 O at 2.216", "bader_charge_e": 2.58}], "structure": {"cell_ang": [[5.109, 0.0, 0.0], [0.0, 10.36, 0.0], [0.0, 0.0, 29.1]], "atoms_ang": ["O -3.653 -4.291 10.418", "O -3.912 0.964 10.423", "Hf -0.412 -0.261 10.717", "Hf -0.264 5.049 10.783", "Hf -2.570 -2.823 11.208", "Hf -2.572 2.374 11.189", "O -2.143 -0.667 7.225", "O 0.865 3.493 11.481", "O -0.980 -3.917 12.199", "O -1.915 3.916 7.301", "O -1.497 -1.252 12.383", "O -1.469 3.926 12.424", "O -2.657 -3.488 7.436", "O -4.321 1.687 7.576", "Hf -1.326 -2.162 8.131", "Hf -0.650 2.850 8.293", "Hf -2.753 -5.100 8.544", "Hf -3.294 0.313 8.489", "O 0.308 -1.019 8.814", "O 0.538 4.368 8.816", "O -1.275 -3.827 9.592", "O -1.581 1.335 9.440", "O -2.091 -1.322 9.812", "O -1.756 3.857 9.906", "O -2.862 -4.331 15.706", "O -2.862 0.849 15.706", "Hf 0.514 -0.217 15.967", "Hf 0.514 4.963 15.967", "Hf -1.696 -2.807 16.406", "Hf -1.696 2.373 16.406", "O 0.803 -1.711 11.471", "O 1.697 3.474 16.705", "O -0.119 -3.924 17.383", "O -1.018 1.244 12.124", "O -0.632 -1.262 17.571", "O -0.599 3.936 17.648", "O -3.299 -3.439 13.102", "O -3.299 1.741 13.102", "Hf 0.077 -2.373 13.363", "Hf 0.077 2.807 13.363", "Hf -2.132 -4.963 13.802", "Hf -2.132 0.217 13.802", "O 1.244 -0.849 14.062", "O 1.244 4.331 14.062", "O -0.560 -3.844 14.778", "O -0.560 1.336 14.778", "O -1.058 -1.336 14.990", "O -1.058 3.844 14.990", "O -1.926 -4.158 20.959", "O -2.160 0.820 20.953", "Hf 1.133 -0.079 21.230", "Hf 1.682 4.865 21.293", "Hf -0.291 -3.019 21.640", "Hf -0.969 2.334 21.480", "O 1.703 -1.714 16.691", "O 2.713 3.500 22.213", "O 0.526 -4.511 22.550", "O -0.148 1.260 17.340", "O 1.029 -1.687 22.343", "O 0.297 1.270 22.469", "O -2.423 -3.478 18.296", "O -2.489 1.677 18.283", "Hf 0.954 -2.355 18.567", "Hf 0.957 2.810 18.589", "Hf -1.206 -4.919 19.055", "Hf -1.356 0.130 18.988", "O 2.044 -0.902 19.372", "O 2.309 4.202 19.369", "O 0.473 -3.861 19.958", "O 0.136 1.320 19.862", "O -0.339 -1.354 20.177", "O -0.029 3.845 20.336"]}}, "run_times": ["r²SCAN relaxation of the crystal, in VASP (12 atoms): 410 s on 32 vCPUs (AMD EPYC).", "a search of cuts and their faces on the learned potential PET-MAD (36 atoms): 515 s on 16 vCPUs (AMD EPYC).", "r²SCAN relaxation of a slab, in VASP, 10 runs (36 to 72 atoms): 642 to 6,949 s each on 32 vCPUs (AMD EPYC, Intel Xeon).", "r²SCAN relaxation of a slab, from a shake, in VASP, 2 runs (36 to 72 atoms): 1,444 to 5,692 s each on 32 vCPUs (AMD EPYC).", "r²SCAN single point of a slab, in VASP, 10 runs (36 to 72 atoms): 257 to 3,942 s each on 32 vCPUs (AMD EPYC, Intel Xeon).", "r²SCAN single point of the closed cell, in VASP, 2 runs (36 atoms): 117 to 165 s each on 32 vCPUs (AMD EPYC, Intel Xeon).", "r²SCAN single point of a partly opened cut, in VASP, 11 runs (36 atoms): 188 to 430 s each on 32 vCPUs (AMD EPYC, Intel Xeon).", "PBEsol relaxation of the crystal, in VASP (12 atoms): 222 s on 32 vCPUs (AMD EPYC).", "PBEsol single point of the closed cell, in VASP (36 atoms): 86 s on 32 vCPUs (AMD EPYC).", "PBEsol single point of a slab, in VASP, 4 runs (36 to 72 atoms): 327 to 1,624 s each on 32 vCPUs (AMD EPYC, Intel Xeon).", "PBEsol single point of a partly opened cut, in VASP (36 atoms): 129 s on 32 vCPUs (AMD EPYC).", "r²SCAN+rVV10 single point of the closed cell, in VASP (36 atoms): 170 s on 32 vCPUs (AMD EPYC).", "r²SCAN+rVV10 single point of a slab, in VASP, 4 runs (36 to 72 atoms): 556 to 2,779 s each on 32 vCPUs (AMD EPYC, Intel Xeon).", "r²SCAN+rVV10 single point of a partly opened cut, in VASP (36 atoms): 222 s on 32 vCPUs (Intel Xeon).", "HSE06 single point of the closed cell, in VASP (36 atoms): 2,821 s on 32 vCPUs (AMD EPYC).", "HSE06 single point of a slab, in VASP, 3 runs (36 to 72 atoms): 6,387 to 15,029 s each on 32 vCPUs (AMD EPYC, Intel Xeon).", "a search of faces in a wider cell on the learned potential PET-MAD, 6 runs (72 atoms): 2,790 to 7,044 s each on 16 vCPUs (AMD EPYC).", "r²SCAN phonons and stiffness of the unstrained crystal, in VASP (24 atoms): 1,465 s on 32 vCPUs (Intel Xeon)."]}